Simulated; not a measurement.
{"formula": "Ra4SrH10", "space_group": "R-3m", "property": "effective masses", "method": {"name": "r²SCAN without spin–orbit coupling or phonons, as the bare bands' conductivity masses, averaged over each edge's carriers at 300 K", "program": "The DFT code and BoltzTraP2 26.3.1", "known_error": "In our tests against HSE06 with spin–orbit coupling, r²SCAN's mean masses were 8% off for the electrons of 12 semiconductors and 13% off for the holes of nine, which were mostly too light."}, "notes": ["A carrier's mass is the harmonic mean over directions.", "The distance to the next band is the least at one k-point, among the states within 0.1 eV of the edge.", "Coordinates of k are in the reciprocal axes of the conventional cell.", "The remaining notes are on the crystal's structure and ground state.", "Nearly all the compounds of Ra from which the hull is built are copies of like elements' compounds, so a missing competing phase is likelier than usual.", "The gap in r²SCAN is typically 20 to 30% too narrow, by our tests."], "structure": {"cell": {"a": 4.546, "c": 55.536}, "sites": [["Ra", "6c", 0, 0, 0.2011], ["Ra", "6c", 0, 0, 0.3964], ["Sr", "3a", 0, 0, 0], ["H", "6c", 0, 0, 0.0452], ["H", "6c", 0, 0, 0.15], ["H", "6c", 0, 0, 0.2525], ["H", "6c", 0, 0, 0.346], ["H", "6c", 0, 0, 0.4478]], "relaxed_in": "r²SCAN", "starting_structure": "a guess, made by putting other elements into another crystal's structure, with its cell estimated from like compounds, by learned potentials and a fit to DFT's volumes"}, "values": {"electron_mass_mₑ": 0.5, "electron_masses_by_direction_mₑ": {"in the ab plane": 0.47, "along c": 0.56}, "electron_density_of_states_mass_mₑ": 1.1, "effective_density_of_conduction_states_at_300_K_per_cm3": 2.7e+19, "conduction_bottom_at": "zone-boundary point k = (0, 0.5, 1)", "distance_to_the_next_conduction_band_eV": 0.33, "hole_mass_mₑ": 0.97, "hole_masses_by_direction_mₑ": {"in the ab plane": 0.69, "along c": 5.4}, "hole_density_of_states_mass_mₑ": 0.94, "effective_density_of_valence_states_at_300_K_per_cm3": 2.3e+19, "valence_top_at": "Γ", "distance_to_the_next_valence_band_eV": 0.64}, "ground_state": {"method": "r²SCAN", "program": "dft", "energy_above_hull_meV_per_atom": 49, "magnetic_order": "none"}, "run_times": {"this_property": ["r²SCAN single point with band energies (15 atoms, 25 k-points, bands at 24 k-points): 17 s on 4 vCPUs (Intel Xeon).", "r²SCAN single point with band energies, 5 runs (15 atoms, 25 k-points): from 12 s (bands at 53 k-points) to 38 s (bands at 320 k-points) on 16 vCPUs (Intel Xeon), summing to 2.3 min.", "BoltzTraP2, band interpolation and Boltzmann transport (15 atoms, 3 bands, 360 irreducible k-points): 8 s on 4 vCPUs (AMD EPYC).", "Together these used 38 vCPU-minutes."]}}